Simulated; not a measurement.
{"series": "Wet etching by water, helped by NH₃, with 3 further water molecules: Si–H, with F or GeH₃ on the centre", "what_changes": "the number of GeH₃ groups on the centre", "about": "These values are gathered from the members' own records, and the series may have further members that aren't given here. A pair of members is compared in the methods that have both. The methods disagree on it if two put it in opposite orders, each by more than any stated margin, and it's otherwise too close to tell if one is within that margin. Signs are counted likewise. A percentage is null where the mean size is within the margin. Agreement between methods doesn't show that they're right.", "quantities": [{"quantity": "the free-energy barrier at 25 °C, in kJ/mol, as the largest rise from the separate reactants, their complex or an intermediate", "methods_and_checks": ["Each cluster is a free molecule, whose name gives the bond that breaks after a dash, or as atoms 1 and 2 of its SMILES, and one step's rate isn't a film's etch rate. The functionals' values are def2-TZVPD single points by PySCF 2.15.1, in SMD water unless another continuum is named, on B3LYP-D4's structures, which a learned potential proposed, and with B3LYP-D4's vibrations. Any CCSD(T) is Psi4 1.11's DLPNO, with MP2's correction to the basis limit and ωB97M-V's solvation. The separate reactants are the cluster alone, and the etchant with its waters, each at 1 mol/L but for water, which is pure. Every method's barrier is along the path whose top is the lowest found by ωB97M-V, though it may start from a minimum beside that path, and every method's highest free energy is on that same path, which needn't be the lowest by the other methods. These calculations missed their check against measurements. ωB97M-V's barriers are 13 kJ/mol (17%) off on average for molecules in water, and order 49 of 53 clearly different pairs rightly, but its differences are about as far off as the measured ones are large. Against films' etch rates it's 27 kJ/mol (30%) off for Si, Ge and their compounds, and 44 (54%) too low for metals' oxides. It orders only 24 of 35 clear pairs of films rightly, and wrongly makes nitride faster than silica in dilute HF, and Ge slower than Si in H₂O₂.", "Water's own path also runs in such a bath, so a barrier above water's doesn't mean that this etchant slows the step."], "members": [{"member": "SiF₃–H", "note": "Associative.", "ωB97M-V": 92.2, "PBE0-D3(BJ)": 86.0, "r²SCAN-D4": 70.5, "LC-ωPBE-D3(BJ)": 87.2, "CCSD(T)": 103.5, "ωB97M-V in C-PCM": 94.3}, {"member": "Si(GeH₃)₃–H", "note": "Associative.", "ωB97M-V": 108.3, "PBE0-D3(BJ)": 98.5, "r²SCAN-D4": 89.7, "LC-ωPBE-D3(BJ)": 105.9, "ωB97M-V in C-PCM": 108.3}], "agreement": {"margin": 4.0, "all methods": {"on_each_member's_sign": {"agree": 2, "disagree": 0}, "on_each_pair's_order": {"agree": 1, "disagree": 0}}, "PBE0-D3(BJ) against ωB97M-V": {"on_each_member's_sign": {"agree": 2, "disagree": 0}, "on_each_pair's_order": {"agree": 1, "disagree": 0}, "mean_difference": -8.0, "mean_absolute_difference_as_percent_of_the_mean_size": 8.0, "mean_absolute_difference_in_changes_between_members_as_percent_of_their_mean_size": 22.4}, "r²SCAN-D4 against ωB97M-V": {"on_each_member's_sign": {"agree": 2, "disagree": 0}, "on_each_pair's_order": {"agree": 1, "disagree": 0}, "mean_difference": -20.1, "mean_absolute_difference_as_percent_of_the_mean_size": 20.1, "mean_absolute_difference_in_changes_between_members_as_percent_of_their_mean_size": 19.3}, "LC-ωPBE-D3(BJ) against ωB97M-V": {"on_each_member's_sign": {"agree": 2, "disagree": 0}, "on_each_pair's_order": {"agree": 1, "disagree": 0}, "mean_difference": -3.7, "mean_absolute_difference_as_percent_of_the_mean_size": 3.7, "mean_absolute_difference_in_changes_between_members_as_percent_of_their_mean_size": 16.1}, "ωB97M-V in C-PCM against ωB97M-V": {"on_each_member's_sign": {"agree": 2, "disagree": 0}, "on_each_pair's_order": {"agree": 1, "disagree": 0}, "mean_difference": 1.05, "mean_absolute_difference_as_percent_of_the_mean_size": 1.0, "mean_absolute_difference_in_changes_between_members_as_percent_of_their_mean_size": 13.0}}}, {"quantity": "the path's highest free energy above the separate reactants at 25 °C, in kJ/mol", "methods_and_checks": ["Each cluster is a free molecule, whose name gives the bond that breaks after a dash, or as atoms 1 and 2 of its SMILES, and one step's rate isn't a film's etch rate. The functionals' values are def2-TZVPD single points by PySCF 2.15.1, in SMD water unless another continuum is named, on B3LYP-D4's structures, which a learned potential proposed, and with B3LYP-D4's vibrations. Any CCSD(T) is Psi4 1.11's DLPNO, with MP2's correction to the basis limit and ωB97M-V's solvation. The separate reactants are the cluster alone, and the etchant with its waters, each at 1 mol/L but for water, which is pure. Every method's barrier is along the path whose top is the lowest found by ωB97M-V, though it may start from a minimum beside that path, and every method's highest free energy is on that same path, which needn't be the lowest by the other methods. These calculations missed their check against measurements. ωB97M-V's barriers are 13 kJ/mol (17%) off on average for molecules in water, and order 49 of 53 clearly different pairs rightly, but its differences are about as far off as the measured ones are large. Against films' etch rates it's 27 kJ/mol (30%) off for Si, Ge and their compounds, and 44 (54%) too low for metals' oxides. It orders only 24 of 35 clear pairs of films rightly, and wrongly makes nitride faster than silica in dilute HF, and Ge slower than Si in H₂O₂.", "Water's own path also runs in such a bath, so a barrier above water's doesn't mean that this etchant slows the step."], "members": [{"member": "SiF₃–H", "ωB97M-V": 49.7, "PBE0-D3(BJ)": 45.4, "r²SCAN-D4": 31.2, "LC-ωPBE-D3(BJ)": 42.5, "CCSD(T)": 71.8, "ωB97M-V in C-PCM": 59.5}, {"member": "Si(GeH₃)₃–H", "ωB97M-V": 108.3, "PBE0-D3(BJ)": 98.5, "r²SCAN-D4": 89.7, "LC-ωPBE-D3(BJ)": 105.9, "ωB97M-V in C-PCM": 108.3}], "agreement": {"margin": 4.0, "all methods": {"on_each_member's_sign": {"agree": 2, "disagree": 0}, "on_each_pair's_order": {"agree": 1, "disagree": 0}}, "PBE0-D3(BJ) against ωB97M-V": {"on_each_member's_sign": {"agree": 2, "disagree": 0}, "on_each_pair's_order": {"agree": 1, "disagree": 0}, "mean_difference": -7.05, "mean_absolute_difference_as_percent_of_the_mean_size": 8.9, "mean_absolute_difference_in_changes_between_members_as_percent_of_their_mean_size": 9.4}, "r²SCAN-D4 against ωB97M-V": {"on_each_member's_sign": {"agree": 2, "disagree": 0}, "on_each_pair's_order": {"agree": 1, "disagree": 0}, "mean_difference": -18.5, "mean_absolute_difference_as_percent_of_the_mean_size": 23.5, "mean_absolute_difference_in_changes_between_members_as_percent_of_their_mean_size": 0.2}, "LC-ωPBE-D3(BJ) against ωB97M-V": {"on_each_member's_sign": {"agree": 2, "disagree": 0}, "on_each_pair's_order": {"agree": 1, "disagree": 0}, "mean_difference": -4.8, "mean_absolute_difference_as_percent_of_the_mean_size": 6.1, "mean_absolute_difference_in_changes_between_members_as_percent_of_their_mean_size": 8.2}, "ωB97M-V in C-PCM against ωB97M-V": {"on_each_member's_sign": {"agree": 2, "disagree": 0}, "on_each_pair's_order": {"agree": 1, "disagree": 0}, "mean_difference": 4.9, "mean_absolute_difference_as_percent_of_the_mean_size": 6.2, "mean_absolute_difference_in_changes_between_members_as_percent_of_their_mean_size": 16.7}}}]}